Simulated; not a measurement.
{"material": "P6₃/mmc Ta₃AlC₂(0001) on Fd-3m Ge(111)", "family": "metals on semiconductors and insulators", "design": {"substrate": "Ge", "film": "Ta3AlC2", "fit": 1}, "method": "One abrupt interface between two stoichiometric slabs in vacuum, at 0 K, with the film strained to the substrate. Indices are on the axes of each space group's standard setting. Each crystal was relaxed beforehand in r²SCAN+rVV10 in VASP. The learned potential PET-MAD ranked its faces and endings, and with D3 chose the arrangement, and but for magnetic metals and some other magnets set the film's thinning and inner displacements and each slab's far face, which DFT holds as they are. r²SCAN+rVV10 in our DFT code (PAW, 480 eV, dipole correction) relaxed up to 6 Å on each side of the interface, and the same atoms of each slab alone, for up to three pairs of endings. The values are those of the pair with the highest work of separation less the cost of its two cuts, which is the potential's less what the bare slabs gain in DFT. Band edges are those of the unstrained bulk crystals in HSE06, plus any spin–orbit shift from r²SCAN in VASP, lined up by the atoms' potentials in each slab's middle, and followed to the interface along any field there.", "check_against_measurements": {"summary": "The barriers were compared with published measurements on 249 pairs, whatever face was measured and with a pair's two barriers related by its measured gap, and were 0.45 eV off for electrons and 0.53 for holes (root mean square), with the largest misses on wide gaps. Their differences between two substrates under one metal beat predicting none, though for electrons only narrowly without the gaps of over 5 eV, but those between two metals on one substrate didn't: they were 0.44 eV off against 0.38, though 70% of those measured at 0.2 eV or more had the right sign. The works were compared with those of 62 pairs, mostly from liquid drops on ceramics or glass and then raised by 28% (the median by which the solid metals' calculated surface energies exceed their liquids' measured surface tensions), and were 0.76 J/m² too high on average, most of all on nitrides, SiC and diamond, and their differences were worse than predicting none (1.04 against 0.54 J/m²). The dipole is unchecked. Where two metals' barriers were calculated to differ by 0.65 eV or more, the measured difference was typically a third of that, so a ranking of metals is the calculation's, and may not hold in real contacts. The 25 electron barriers that were calculated at 0.6 eV or less, with 1.5 eV or more for holes, were 0.5 eV too low on average. About a fifth of the library was added after this comparison: most of its magnets, ordered alloys and semimetals, every crystal of over 24 atoms, and those with Pr, Nd or a noble gas. Eleven electron barriers with those metals, seven of them Cr's, were then 0.77 eV off, or 0.43 without Cr on BN, which was 2.2 eV too low. Three more were stopped unfinished.", "properties": {"electron barrier": {"bar": "missed, with an error in a change of substrate of 0.63 eV, against a bar of 0.40 and 1.31 for predicting no change", "least_change_taken_as_resolved": "0.65 eV"}, "hole barrier": {"bar": "missed, with an error in a change of substrate of 0.80 eV, against a bar of 0.40 and 1.71 for predicting no change", "least_change_taken_as_resolved": "0.8 eV"}}, "failed": {"a barrier's change between two metals on one substrate": "an error of 0.44 eV, against a bar of 0.40 and 0.38 for predicting no change", "work of separation": "an error in a change of 1.04 J/m², against a bar of 0.45 and 0.54 for predicting no change"}}, "known_limit": "Against measurements of liquid metals on crystals with a gap, this method's works of separation did worse than predicting no change. They are those of ideal, clean faces, and can be many times the measured ones, above all on diamond, SiC and nitrides. Our DFT code often warns that a k-mesh, which is shifted off Γ, lacks the crystal's symmetry. For 107 bulk crystals with that warning, the HSE06 gaps were within 0.1 eV of VASP's. Its effect on the slabs is untested.", "warnings": ["Nothing tests how far the two crystals would react in time, or whether this interface could be grown. Other faces, endings or oxygen contents can give very different values."], "caution": "Some of these results are doubtful; see the notes after them.", "substrate": {"formula": "Ge", "space_group": "Fd-3m", "lattice_lengths_A": [5.658, 5.658, 5.658], "face": "(111)", "cells_in_the_ending": 1, "outer_planes_before_relaxing": "Ge, Ge at 0.8 Å", "hse06_gap_eV": 0.67, "r2scan_rvv10_gap_without_spin_orbit_coupling_eV": 0.44, "spin_orbit_coupling_included": true, "bare_ionisation_energy_eV": 4.84, "bare_electron_affinity_eV": 4.17}, "film": {"formula": "Ta3AlC2", "space_group": "P6_3/mmc", "lattice_lengths_A": [3.081, 3.081, 19.154], "face": "(0001)", "cells_in_the_ending": 1, "outer_planes_before_relaxing": "Ta, C at 1.3 Å, Ta at 2.6 Å", "on_the_relaxed_bare_face": "each element's outermost atom lies at a depth of 0.0 Å for Ta, 1.2 Å for C and 7.4 Å for Al", "note": "The lattice lengths are the unstrained crystal's, and the bare levels the strained film's.", "bare_work_function_eV": 5.09}, "fit": "7 cells of Ta₃AlC₂(0001) on 4 of Ge(111), with [1-540] along [10-1], in 55.4 Å² and 144 atoms; the film is strained by −1.8% and −1.8% in the plane and +1.7% along its normal", "values": {"electron_barrier_eV": 0.48, "hole_barrier_eV": 0.19, "work_of_separation_J_per_m2": 3.2, "shortest_distance_across_A": 2.63, "interface_dipole_eV": 0.44}, "standard_errors": {}, "definitions": {"electron_barrier_eV": "The substrate's conduction edge less the Fermi level.", "hole_barrier_eV": "The Fermi level less the substrate's valence edge.", "work_of_separation_J_per_m2": "The energy to part the interface into two relaxed slabs, with the film still strained.", "shortest_distance_across_A": "The shortest distance between an atom of the substrate and one of the film.", "interface_dipole_eV": "How far joining raises the film's levels against the substrate's, from where a common vacuum level puts them."}, "search": ["the learned potential PET-MAD, with D3's dispersion, relaxed 32 placings of 2 pairs of endings, and has a work of separation of 3.77 J/m² for this one", "Ge ends, before relaxing and in one cell of its face, in Ge, Ge at 0.8 Å", "Ta₃AlC₂ ends, before relaxing and in one cell of its face, in Ta, C at 1.3 Å, Ta at 2.6 Å", "the far face of Ge, away from the interface, is capped with hydrogen, which the count of atoms includes"], "other_endings": [], "bonding": "shortest distance across 2.63 Å (Ta–Ge, the film's atom first); contacts within 1.17 times their covalent radii and 0.7 Å of both atoms' shortest: Ta–Ge 39.7 per nm² at 2.63–3.09 Å", "structure": {"cell_A": [[8.002, 0.0, 0.0], [-4.001, 6.93, 0.0], [0.0, 0.0, 56.0]], "symbols": "Ge Ge Ge Ge Ge Ge Ge Ge Ge Ge Ge Ge Ge Ge H Ge Ge Ge Ge Ge Ge Ge Ge Ge Ge Ge Ge Ge Ge H Ge Ge Ge Ge Ge Ge Ge Ge Ge Ge Ge Ge Ge Ge H Ge Ge Ge Ge Ge Ge Ge Ge Ge Ge Ge Ge Ge Ge H Al Ta C Ta C Ta Al Ta C Ta C Ta Al Ta C Ta C Ta Al Ta C Ta C Ta Al Ta C Ta C Ta Al Ta C Ta C Ta Al Ta C Ta C Ta Al Ta C Ta C Ta Al Ta C Ta C Ta Al Ta C Ta C Ta Al Ta C Ta C Ta Al Ta C Ta C Ta Al Ta C Ta C Ta Al Ta C Ta C Ta", "substrate_atoms": 60, "positions_from_the_learned_potential_A": [[2.01, 1.16, 9.16], [0.01, 2.31, 9.94], [0.01, 2.31, 12.38], [0.01, 0.0, 13.2], [0.0, 0.0, 15.65], [2.0, 1.15, 16.47], [2.0, 1.15, 18.92], [0.0, 2.31, 19.73], [0.0, 2.31, 22.18], [0.0, 0.0, 23.0], [4.0, 6.93, 25.61], [2.08, 1.1, 26.46], [2.9, 1.11, 29.0], [0.62, 2.52, 29.11], [2.01, 1.16, 7.61], [0.01, 4.62, 9.16], [-1.99, 5.78, 9.94], [-1.99, 5.78, 12.38], [-1.99, 3.47, 13.2], [-2.0, 3.46, 15.65], [-0.0, 4.62, 16.47], [-0.0, 4.62, 18.92], [-2.0, 5.77, 19.73], [-2.0, 5.77, 22.18], [-2.0, 3.46, 23.0], [5.89, 3.48, 25.43], [-0.0, 4.62, 25.83], [0.0, 4.61, 28.17], [-2.13, 5.11, 29.11], [0.01, 4.62, 7.61], [6.01, 1.16, 9.16], [4.01, 2.31, 9.94], [4.01, 2.31, 12.38], [4.01, 0.0, 13.2], [4.0, 0.0, 15.65], [6.0, 1.15, 16.47], [6.0, 1.15, 18.92], [4.0, 2.31, 19.73], [4.0, 2.31, 22.18], [4.0, 0.0, 23.0], [4.07, 0.09, 25.43], [6.01, 1.26, 26.46], [4.01, 6.92, 29.06], [5.6, 1.94, 29.0], [6.01, 1.16, 7.61], [4.01, 4.62, 9.16], [2.01, 5.78, 9.94], [2.01, 5.78, 12.38], [2.01, 3.47, 13.2], [2.0, 3.46, 15.65], [4.0, 4.62, 16.47], [4.0, 4.62, 18.92], [2.0, 5.77, 19.73], [2.0, 5.77, 22.18], [2.0, 3.46, 23.0], [2.04, 3.36, 25.42], [3.91, 4.57, 26.46], [3.5, 3.87, 29.0], [1.51, 6.19, 29.11], [4.01, 4.62, 7.61], [5.72, 1.96, 48.39], [4.57, 0.65, 46.17], [4.0, 2.3, 44.89], [5.71, 1.97, 43.56], [4.57, 0.65, 42.24], [4.0, 2.3, 40.94], [5.71, 1.97, 38.7], [4.0, 2.3, 36.45], [4.57, 0.65, 35.16], [5.72, 1.97, 33.83], [4.0, 2.3, 32.52], [4.57, 0.65, 31.22], [3.43, 3.94, 48.39], [2.28, 2.63, 46.17], [1.71, 4.27, 44.89], [3.43, 3.95, 43.56], [2.28, 2.63, 42.24], [1.71, 4.28, 40.94], [3.43, 3.95, 38.7], [1.71, 4.28, 36.45], [2.28, 2.63, 35.16], [3.42, 3.95, 33.83], [1.69, 4.28, 32.49], [2.29, 2.63, 31.22], [2.86, 0.97, 48.39], [-2.29, 6.59, 46.17], [1.14, 1.3, 44.89], [2.86, 0.98, 43.56], [-2.29, 6.59, 42.24], [1.14, 1.31, 40.94], [2.86, 0.98, 38.7], [1.14, 1.31, 36.45], [-2.29, 6.59, 35.16], [2.86, 0.97, 33.83], [1.13, 1.32, 32.52], [-2.29, 6.62, 31.25], [1.14, 5.92, 48.39], [-0.0, 4.61, 46.17], [-0.58, 6.25, 44.89], [1.14, 5.93, 43.56], [-0.0, 4.61, 42.24], [-0.57, 6.26, 40.94], [1.14, 5.93, 38.7], [-0.58, 6.26, 36.45], [-0.0, 4.61, 35.17], [1.14, 5.92, 33.83], [-0.56, 6.24, 32.49], [-0.0, 4.61, 31.13], [0.57, 2.95, 48.39], [-0.58, 1.64, 46.17], [-1.15, 3.28, 44.89], [0.57, 2.96, 43.56], [-0.57, 1.64, 42.24], [-1.15, 3.29, 40.94], [0.57, 2.96, 38.7], [-1.15, 3.29, 36.45], [-0.57, 1.64, 35.16], [0.57, 2.97, 33.82], [-1.14, 3.3, 32.48], [-0.59, 1.63, 31.25], [4.0, 6.91, 48.39], [2.85, 5.6, 46.17], [6.28, 0.32, 44.89], [4.0, 6.92, 43.56], [2.85, 5.6, 42.24], [6.28, 0.32, 40.94], [4.0, 6.92, 38.7], [6.28, 0.32, 36.45], [2.85, 5.6, 35.16], [4.0, 6.92, 33.85], [6.28, 0.3, 32.52], [2.88, 5.59, 31.25], [-1.71, 4.93, 48.39], [5.14, 3.62, 46.17], [4.57, 5.26, 44.89], [-1.72, 4.94, 43.56], [5.14, 3.62, 42.24], [4.57, 5.27, 40.94], [-1.72, 4.94, 38.7], [4.57, 5.27, 36.45], [5.14, 3.62, 35.16], [-1.7, 4.93, 33.82], [4.59, 5.27, 32.52], [5.14, 3.62, 31.21]], "relaxed_positions_A": [[2.01, 1.16, 9.16], [0.01, 2.31, 9.94], [0.01, 2.31, 12.38], [0.01, 0.0, 13.2], [0.0, 0.0, 15.65], [2.0, 1.15, 16.47], [2.0, 1.15, 18.92], [0.0, 2.31, 19.73], [0.0, 2.31, 22.18], [0.0, 0.0, 23.0], [3.98, 6.96, 25.57], [1.99, 1.16, 26.47], [2.9, 1.14, 28.97], [0.58, 2.51, 29.1], [2.01, 1.16, 7.61], [0.01, 4.62, 9.16], [-1.99, 5.78, 9.94], [-1.99, 5.78, 12.38], [-1.99, 3.47, 13.2], [-2.0, 3.46, 15.65], [0.0, 4.62, 16.47], [0.0, 4.62, 18.92], [-2.0, 5.77, 19.73], [-2.0, 5.77, 22.18], [-2.0, 3.46, 23.0], [5.89, 3.49, 25.44], [0.01, 4.63, 25.76], [-0.01, 4.59, 28.11], [-2.11, 5.11, 29.1], [0.01, 4.62, 7.61], [6.01, 1.16, 9.16], [4.01, 2.31, 9.94], [4.01, 2.31, 12.38], [4.01, 0.0, 13.2], [4.0, 0.0, 15.65], [6.0, 1.15, 16.47], [6.0, 1.15, 18.92], [4.0, 2.31, 19.73], [4.0, 2.31, 22.18], [4.0, 0.0, 23.0], [3.99, 0.12, 25.45], [5.98, 1.24, 26.44], [3.99, 6.88, 29.01], [5.53, 1.91, 28.98], [6.01, 1.16, 7.61], [4.01, 4.62, 9.16], [2.01, 5.78, 9.94], [2.01, 5.78, 12.38], [2.01, 3.47, 13.2], [2.0, 3.46, 15.65], [4.0, 4.62, 16.47], [4.0, 4.62, 18.92], [2.0, 5.77, 19.73], [2.0, 5.77, 22.18], [2.0, 3.46, 23.0], [2.09, 3.42, 25.44], [3.96, 4.66, 26.48], [3.5, 3.78, 28.98], [1.48, 6.16, 29.11], [4.01, 4.62, 7.61], [5.73, 1.92, 48.41], [4.58, 0.6, 46.19], [4.01, 2.25, 44.91], [5.72, 1.92, 43.59], [4.58, 0.6, 42.26], [4.01, 2.25, 40.96], [5.72, 1.92, 38.72], [4.01, 2.26, 36.47], [4.58, 0.61, 35.19], [5.72, 1.93, 33.87], [4.01, 2.26, 32.55], [4.59, 0.61, 31.27], [3.44, 3.89, 48.41], [2.29, 2.58, 46.19], [1.72, 4.23, 44.91], [3.44, 3.9, 43.59], [2.3, 2.58, 42.26], [1.72, 4.23, 40.96], [3.44, 3.9, 38.72], [1.72, 4.24, 36.47], [2.29, 2.59, 35.19], [3.43, 3.9, 33.87], [1.7, 4.23, 32.53], [2.28, 2.56, 31.27], [2.87, 0.93, 48.41], [-2.28, 6.54, 46.19], [1.15, 1.26, 44.91], [2.87, 0.93, 43.59], [-2.28, 6.54, 42.26], [1.15, 1.26, 40.96], [2.87, 0.93, 38.72], [1.15, 1.27, 36.47], [-2.28, 6.54, 35.19], [2.86, 0.94, 33.87], [1.14, 1.28, 32.56], [-2.27, 6.56, 31.28], [1.16, 5.87, 48.41], [0.01, 4.56, 46.19], [-0.56, 6.21, 44.91], [1.15, 5.88, 43.59], [0.01, 4.56, 42.26], [-0.56, 6.21, 40.96], [1.15, 5.88, 38.72], [-0.56, 6.22, 36.47], [0.01, 4.57, 35.2], [1.15, 5.89, 33.87], [-0.55, 6.2, 32.53], [0.01, 4.56, 31.19], [0.58, 2.9, 48.41], [-0.56, 1.59, 46.19], [-1.14, 3.24, 44.91], [0.58, 2.91, 43.59], [-0.56, 1.59, 42.26], [-1.13, 3.24, 40.96], [0.58, 2.91, 38.72], [-1.14, 3.25, 36.47], [-0.57, 1.6, 35.19], [0.58, 2.92, 33.87], [-1.13, 3.26, 32.53], [-0.58, 1.58, 31.28], [4.01, 6.86, 48.41], [2.86, 5.55, 46.19], [6.3, 0.27, 44.91], [4.01, 6.87, 43.59], [2.87, 5.55, 42.26], [6.3, 0.27, 40.96], [4.01, 6.87, 38.72], [6.29, 0.28, 36.47], [2.86, 5.56, 35.19], [4.01, 6.88, 33.87], [6.29, 0.26, 32.56], [2.88, 5.53, 31.28], [-1.7, 4.88, 48.41], [5.15, 3.57, 46.19], [4.58, 5.22, 44.91], [-1.71, 4.89, 43.59], [5.15, 3.57, 42.26], [4.58, 5.22, 40.96], [-1.71, 4.89, 38.72], [4.58, 5.23, 36.47], [5.15, 3.58, 35.19], [-1.71, 4.9, 33.87], [4.6, 5.22, 32.55], [5.14, 3.59, 31.25]], "largest_force_eV_per_A": 0.06}, "notes_on_the_results": {"warnings": ["Alone, the slab of Ge has states deep in its gap, as a face that isn't fully reconstructed does. Its bare levels, the dipole and the work may therefore be far from a real surface's, and so may the line-up where the crystals hardly bond.", "The joined cell has rearranged, moving an atom of Ge in Ge by 2.3 Å, and another search could end elsewhere."]}, "run_times": ["structure search with the learned potential PET-MAD and D3 (144 atoms): 425 s on 16 vCPUs (AMD EPYC).", "r²SCAN+rVV10 potentials and edges of a bulk crystal in our DFT code (2 atoms): 3 s on 16 vCPUs (AMD EPYC).", "HSE06 band edges of a bulk crystal in our DFT code (2 atoms): 4 s on 16 vCPUs (AMD EPYC).", "r²SCAN+rVV10 relaxation of a slab in our DFT code, 3 runs (60 to 144 atoms): 71 to 442 s each on 16 vCPUs (AMD EPYC).", "r²SCAN+rVV10 single point of a slab in our DFT code (144 atoms): 497 s on 60 vCPUs (AMD EPYC).", "r²SCAN+rVV10 single point of a slab in our DFT code, 2 runs (60 to 84 atoms): 103 to 144 s each on 16 vCPUs (AMD EPYC)."]}